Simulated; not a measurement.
{"formula": "Mg2Ag5In5", "space_group": "Pmmm", "property": "orbital make-up of the electronic states", "method": {"name": "r²SCAN, with Löwdin's projections of the states", "program": "our DFT code", "known_error": "In our tests on 61 crystals, our DFT code and VASP agreed within 0.05 eV on a centre and 1 point on a share nine times in ten, but another choice of orbitals often changes a share by 10 to 60% of itself, and typically moves a centre by 0.1 eV, or by 0.3 for an early metal's d and 0.7 for a metal's p."}, "notes": ["Our DFT code projects the states on free atoms' orbitals, made orthogonal by Löwdin's method, and our own script averages over energy, so counts and shares are approximate.", "A shell's centre is the mean energy of the middle 80% of its filled states, over all its element's atoms, and its marks are the means around their 10% and 90% points. Its count includes its share of the bonds, so a formally empty shell has one too.", "Energies are from the Fermi level, and states are counted down to −12 eV, or −17 for In 5s and In 5p. A shell may have gaps between its marks, so its centre is a mean and needn't be a level. Weight in a distant band can pull a mark far out, and the centre too.", "Densities of states are of both spins, and are converged to about 5%, except beside narrow peaks and in dips. Those at the Fermi level are averaged over about 0.1 eV, so beside a steep edge they take in its tail.", "The rest of the states lies in shells that aren't named, such as most elements' outer s, or in no orbital, as between the atoms. Most metals' empty p shells aren't projected on, so their neighbours' counts and shares take in part of that weight.", "These states are calculated without spin–orbit coupling, which would split In 5p."], "structure": {"cell": {"a": 4.648, "b": 6.225, "c": 9.401}, "sites": [["Mg", "1a", 0, 0, 0], ["Mg", "1g", 0, 0.5, 0.5], ["Ag", "1d", 0.5, 0, 0.5], ["Ag", "2q", 0, 0, 0.312], ["Ag", "2r", 0, 0.5, 0.184], ["In", "1f", 0.5, 0.5, 0], ["In", "4v", 0.5, 0.2557, 0.2666]], "relaxed_in": "r²SCAN", "starting_structure": "a guess, made by putting other elements into a known structure and scaling its cell"}, "values": {"filled_shells": {"Ag 4d": {"electrons_per_atom": 9.8, "centre_eV": -5.38, "lower_mark_eV": -6.2, "upper_mark_eV": -4.5}, "In 5s": {"electrons_per_atom": 1.3, "centre_eV": -5.93, "lower_mark_eV": -8.9, "upper_mark_eV": -1.3}, "In 5p": {"electrons_per_atom": 2.6, "centre_eV": -3.26, "lower_mark_eV": -7.2, "upper_mark_eV": -0.6}}, "states_at_the_fermi_level_per_eV_per_atom": 0.32, "mean_states_per_eV_per_atom_in_ranges_from_the_fermi_level": {"−1.5 to 0 eV": 0.34, "−0.3 to 0 eV": 0.34, "0 to 0.3 eV": 0.33, "0 to 1.5 eV": 0.34}, "shares_at_the_fermi_level_percent": {"In 5p": 50, "In 5s": 15, "Ag 4d": 6, "the rest": 29}, "states_at_the_fermi_level_per_eV_per_atom_of_its_element": {"Ag 4d": 0.048, "In 5s": 0.11, "In 5p": 0.39}}, "ground_state": {"method": "r²SCAN", "program": "our DFT code", "energy_above_hull_meV_per_atom": 206, "magnetic_order": "none"}, "notes_on_the_results": {"notes": ["Within 1.5 eV of the Fermi level the density of states, per eV and atom and averaged over about 0.1 eV, is highest (0.41) at +1.45 eV. Within 1.5 eV of the Fermi level it is lowest (0.28) at +0.65 eV."]}, "run_times": {"this_property": ["Our DFT code, r²SCAN single point with density of states (12 atoms, 192 k-points, 1,078-point k-mesh for the density of states): 34 s on 16 vCPUs (AMD EPYC)."]}}